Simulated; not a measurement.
{"formula": "SrYAg2", "space_group": "Amm2", "property": "Bader charges", "method": {"name": "r²SCAN, with Bader's analysis of the density", "program": "our DFT code", "known_error": "In our tests on over 100 crystals, our DFT code's and VASP's mean charges of an element differed by 0.01 e in the median, and by about 0.3 e at most, in perchlorates, where our DFT code's match a calculation with all the electrons."}, "notes": ["A Bader charge is not an oxidation state: in a salt it's usually smaller, and in an alloy it also counts how the atoms share the space.", "Our own script averages the atoms' charges, and gives any maximum of the density on a bond between two like atoms of a non-metal or metalloid to those atoms.", "Electrons between the atoms, as in an electride, count as an atom's unless the density has a maximum there."], "values": {"mean_charges_e": {"Sr": 1.29, "Y": 1.51, "Ag": -1.4}, "mean_basin_volumes_Å3": {"Sr": 20.4, "Y": 20.8, "Ag": 34.3}}, "structure": {"cell": {"a": 4.886, "b": 3.957, "c": 11.369}, "sites": [["Sr", "2a", 0, 0, 0], ["Y", "2b", 0.5, 0, 0.2777], ["Ag", "2a", 0, 0, 0.7241], ["Ag", "2b", 0.5, 0, 0.571]], "relaxed_in": "r²SCAN", "starting_structure": "a guess, made by putting other elements into a known structure and scaling its cell"}, "ground_state": {"method": "r²SCAN", "program": "our DFT code", "energy_above_hull_meV_per_atom": 82, "magnetic_order": "none"}, "run_times": {"this_property": ["Our DFT code, r²SCAN single point with Bader charges (4 atoms, 1,920 k-points): 51 s on 4 vCPUs (Intel Xeon)."]}}